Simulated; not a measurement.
{"reaction": "ScH2Br + BH3 → ScH3 + BH2Br", "what": "Exchange of ligands in the gas: Br on Sc changes places with H on the B of BH3.", "about": "One reaction of two uncharged molecules in the gas. The first is a precursor for atomic layer or chemical vapour deposition, a fragment of one or the product of its earlier exchanges, and the other a co-reactant, etchant, by-product or radical that it may meet. Such reactions run where doses overlap, and are only analogues of those on a surface. The reaction was listed by rule, so the same pair may react faster in another way, and its molecules may never have been made. Each is taken as a monomer, though some, such as BH3 and many of Al's, dimerise. Formulas show which atoms are joined, and no multiple bonds.", "method": {"program": "PySCF 2.15.1, in Gaussian basis sets with density fitting. Elements beyond Kr have scalar-relativistic core potentials, and lighter ones no relativity.", "search": "The learned potential OrbMol-v2 searched each molecule's shapes, conformers and spins. It sought the path from random guesses with the bonds half made, and by drawing the free molecules together, and followed each saddle down on both sides. Isomers of one complex are taken to interconvert freely.", "structures": "The lowest few forms of each molecule and the lowest path's saddles were relaxed in ωB97X-D3(BJ), in def2-TZVP with def2-SVP on C and H. So were that path's intermediates, and the reactants' complex and the deepest one where the potential binds them by over 34 kJ/mol, in one whole spin. That functional also gave the harmonic vibrations (by finite differences), the dipoles, the Mayer bond orders and the Hirshfeld charges, whose free atoms are spherical, spin-restricted Hartree–Fock ones.", "energies": "Single points on those structures in def2-TZVPD, with no counterpoise correction. ωB97M-V is the main method, and each molecule has the spin that is lowest in it. Open shells are unrestricted, and so is a singlet saddle, pair's complex or molecule with a partly filled d shell, where ωB97X-D3(BJ) finds that lower. Those states were tested for stability only in that functional, from which the others start. The d⁰ molecules of Cr, Ru and Os were tested too, unless a doubt says otherwise, but are taken as open shells only where all four functionals prefer that by 8 kJ/mol or more, since exact exchange favours it. Other singlet molecules are restricted and untested. r²SCAN has no exact exchange, and usually puts barriers too low. Spin–orbit coupling is left out, but for the levels of free O, OH and halogen atoms, which are from separate first-order PBE0 runs in our DFT code.", "CCSD(T)": "On restricted Hartree–Fock orbitals with a frozen core, in def2-TZVPP, plus MP2's change on going to def2-QZVPP. It isn't extrapolated to a complete basis. Transition metals' outer s and p shells, and the d shells of Ga to Br and In to I, are correlated in these valence bases with no counterpoise correction, which overbinds their saddles and complexes (by up to 26 kJ/mol, or 39%, in a few tests in MP2).", "thermal_terms": "Ideal gases at 1 bar, of rigid rotors with unscaled harmonic vibrations, each in one conformer. The entropy of modes under about 100 cm⁻¹ is damped by Grimme's formula. All the methods share these terms.", "rates": "Transition-state theory from the free reactants over each saddle, with Eckart's tunnelling. That is in series with their meeting, as hard spheres 5 Å across, and with the products' parting, by detailed balance with such a meeting (or for a single product, with its falling apart at kT/h). They're forward rates, in the limit of high pressure, with any complex in a steady state. An error of 10 kJ/mol changes one eightfold at 300 °C. The shared entropies' error can be tenfold too, and isn't in the spread."}, "known_errors": ["Against measurements on small molecules, ωB97M-V missed three of our five marks. Its reaction enthalpies are off by 7 kJ/mol on average (8%) in 27 cases with no transition metal, which passed, and by 20 (24%) in 14 with one, which missed. Its 16 rates of abstraction are off threefold on average, which passed. Its 12 other rates are off twentyfold, and their changes between like cases by 106%, which missed. The worst are its only two of transition metals: Ti(NMe2)4 with NH3 is ten million times too slow, for no known reason, and Fe(CO)4 with H2, which changes spin, 20,000 times too fast. Its 20 activation energies are off by 7 kJ/mol (42%), which missed. In that order CCSD(T), which lacks that Ti case, is off by 6%, 16%, elevenfold, eightfold and 21%. Four more cases have no calculated rate. Nearly all the rates are of silanes and germanes, and none is of Mo, W, Ru, Rh or Ir, nor of an exchange between centres, a silylation, an addition to an oxo or a transfer of O.", "In 47 random cases with a rate, most of them small, a separate search from other random starts gave one over ten times higher in 1 (2%), by 300,000 times, and over ten times lower in 2.", "DFT refines only the potential's lowest saddle for a stage, unless that fails. "], "molecules": {"ScH2Br": {"spin": "singlet", "reacting_bonds": ["Sc–Br 2.44 Å, order 1.01"], "charges_e": ["Sc +0.69"], "dipole_D": 0.9, "symmetry_number": 2}, "BH3": {"spin": "singlet", "reacting_bonds": ["B–H 1.20 Å, order 0.98"], "charges_e": ["B +0.18"], "dipole_D": 0.0, "symmetry_number": 6}, "ScH3": {"spin": "singlet", "reacting_bonds": ["Sc–H 1.82 Å, order 0.96"], "charges_e": ["Sc +0.73"], "dipole_D": 0.05, "symmetry_number": 6}, "BH2Br": {"spin": "singlet", "reacting_bonds": ["B–Br 1.89 Å, order 1.34"], "charges_e": ["B +0.15"], "dipole_D": 0.66, "symmetry_number": 2}}, "reaction_enthalpy_at_298_K_kJ_mol": {"ωB97M-V": 139.7, "PW6B95-D3(BJ)": 142.8, "PBE0-D3(BJ)": 140.4, "r²SCAN-D4": 144.9, "CCSD(T)": 147.5, "range": "7.8 kJ/mol, 5% of their mean size", "signs": "agree"}, "of_which_zero_point_kJ_mol": -5.5, "reaction_entropy_at_298_K_J_mol_K": -0.8, "ωB97M-V_reaction_free_energy_at_1_bar_kJ_mol": {"100 °C": 140.0, "200 °C": 140.1, "300 °C": 140.2, "400 °C": 140.2}, "paths": [{"whole_spin": "singlet", "tries": 64, "path": "The lowest found. A lower one may exist.", "stages": [{"no_barrier": "On the potential the free reactants can fall together into the products' complex with no barrier. ωB97X-D3(BJ) single points at 24 places on that approach, from +0 to -135 kJ/mol over those molecules in their lowest spins, show none over 4 kJ/mol, though one between two of them wouldn't show, and that functional and basis tend to bind more than ωB97M-V does."}], "lowest_complexes_found": [{"what": "the reactants' complex", "enthalpy_over_the_free_reactants_at_298_K_kJ_mol": {"ωB97M-V": -241.8, "PW6B95-D3(BJ)": -257.8, "PBE0-D3(BJ)": -263.4, "r²SCAN-D4": -263.4, "range": "21.6 kJ/mol, 8% of their mean size", "signs": "agree"}, "entropy_at_298_K_J_mol_K": -142.6, "parting": ["Sc–Br 2.43 Å, order 1.07", "B–H 1.26 Å, order 0.68"], "forming": ["Sc–H 2.06 Å, order 0.29", "B–Br 4.26 Å, order 0.00"], "other_bonds_between_the_two": ["Sc–B 2.24 Å, order 0.55", "Sc–H 2.10 Å, order 0.22", "H–B 1.26 Å, order 0.68"], "charge_on_the_first_reactants_atoms_e": 0.19}]}], "rates": {"no_saddle": "The methods enter only by the reaction's free energy, so their agreement says nothing of the rate's error.", "°C": [100, 200, 300, 400], "log10_rate_constant_cm3_per_molecule_and_s": {"ωB97M-V": [-29.0, -24.8, -22.1, -20.2], "PW6B95-D3(BJ)": [-29.4, -25.2, -22.4, -20.4], "PBE0-D3(BJ)": [-29.1, -24.9, -22.2, -20.2], "r²SCAN-D4": [-29.7, -25.4, -22.6, -20.6], "CCSD(T)": [-30.1, -25.7, -22.8, -20.8], "range": [1.1, 0.9, 0.7, 0.6]}, "ωB97M-V_log10_chance_per_collision": [-19.8, -15.7, -13.0, -11.1], "ωB97M-V_limited_at_300_°C_by": "the products' parting, so this is only a ceiling, and the need to line up can make the real rate far lower"}, "doubts": ["Some of these results are doubtful; see the notes after them."], "notes_on_the_results": {"doubts": ["At 100 °C and 1 bar a complex's free energy in ωB97M-V is 188 kJ/mol under both the free reactants' and the products'. So once collisions have cooled it the pair can be held there, and the products may come far more slowly than this rate, which counts only free reactants."]}, "run_times": ["search over shapes, conformers and spins, with the learned potential OrbMol-v2, 4 runs (4 atoms): 12 to 15 s each on 4 vCPUs (AMD EPYC).", "ωB97X-D3(BJ) relaxations and vibrations, and single points in four functionals, in PySCF, 4 runs (4 atoms): 14 to 43 s each on 4 vCPUs (AMD EPYC).", "search for a reaction's path, with the learned potential OrbMol-v2 (8 atoms): 135 s on 16 vCPUs (AMD EPYC).", "ωB97X-D3(BJ) single points along a path, in PySCF (8 atoms): 115 s on 8 vCPUs (Intel Xeon).", "ωB97X-D3(BJ) relaxation of a complex, its vibrations, and single points in four functionals, in PySCF (8 atoms): 177 s on 8 vCPUs (AMD EPYC).", "CCSD(T) in a triple-zeta basis, and MP2 in that and a quadruple-zeta one, in PySCF, 4 runs (4 atoms): 5 to 62 s each on 4 vCPUs (AMD EPYC)."]}